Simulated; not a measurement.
{"material": "P6₃mc Ru₇B₃(0001) on P6₃/mmc SrIn₂P₂(0001)", "family": "metals on semiconductors and insulators", "design": {"substrate": "SrIn2P2", "film": "Ru7B3", "fit": 1}, "method": "One abrupt interface between two stoichiometric slabs in vacuum, at 0 K, with the film strained to the substrate. Each crystal was relaxed beforehand in r²SCAN+rVV10 in VASP. The learned potential PET-MAD ranked its faces and endings, and with D3 chose the arrangement, and but for a ferromagnet set the film's thinning and inner displacements and each slab's far face, which DFT holds as they are. r²SCAN+rVV10 in our DFT code (PAW, 480 eV, dipole correction) relaxed up to 6 Å on each side of the interface, and the same atoms of each slab alone, for up to three pairs of endings. The values are those of the pair with the highest work of separation less what its two cuts cost in the potential. Band edges are those of the unstrained bulk crystals in HSE06, plus any spin–orbit shift from r²SCAN in VASP, lined up by the atoms' potentials in each slab's middle, and followed to the interface along any field there.", "check_against_measurements": {"summary": "The barriers were compared with published measurements on 249 pairs, whatever face was measured and with a pair's two barriers related by its measured gap, and were 0.45 eV off for electrons and 0.53 for holes (root mean square), with the largest misses on wide gaps. Their differences between two substrates under one metal beat predicting none, though for electrons only narrowly without the gaps of over 5 eV, but those between two metals on one substrate didn't: they were 0.44 eV off against 0.38, though 70% of those measured at 0.2 eV or more had the right sign. The works were compared with those of 62 pairs, mostly from liquid drops on ceramics or glass and then raised by 28% (the median by which the solid metals' calculated surface energies exceed their liquids' measured surface tensions), and were 0.76 J/m² too high on average, most of all on nitrides, SiC and diamond, and their differences were worse than predicting none (1.04 against 0.54 J/m²). The dipole is unchecked. Where two metals' barriers were calculated to differ by 0.65 eV or more, the measured difference was typically a third of that, so a ranking of metals is the calculation's, and may not hold in real contacts. The 25 electron barriers that were calculated at 0.6 eV or less, with 1.5 eV or more for holes, were 0.5 eV too low on average. About a fifth of the library was added after this comparison: most of its magnets, ordered alloys and semimetals, every crystal of over 24 atoms, and those with Pr, Nd or a noble gas. Eleven electron barriers with those metals, seven of them Cr's, were then 0.77 eV off, or 0.43 without Cr on BN, which was 2.2 eV too low. Three more were stopped unfinished.", "properties": {"electron barrier": {"bar": "missed, with an error in a change of substrate of 0.63 eV, against a bar of 0.40 and 1.31 for predicting no change", "least_change_taken_as_resolved": "0.65 eV"}, "hole barrier": {"bar": "missed, with an error in a change of substrate of 0.80 eV, against a bar of 0.40 and 1.71 for predicting no change", "least_change_taken_as_resolved": "0.8 eV"}}, "failed": {"a barrier's change between two metals on one substrate": "an error of 0.44 eV, against a bar of 0.40 and 0.38 for predicting no change", "work of separation": "an error in a change of 1.04 J/m², against a bar of 0.45 and 0.54 for predicting no change"}}, "warnings": ["Nothing tests whether the two crystals would react, or whether this interface could be grown. Other faces, endings or oxygen contents can give very different values."], "caution": "Some of these results are doubtful; see the notes after them.", "substrate": {"formula": "SrIn2P2", "space_group": "P6_3/mmc", "lattice_lengths_A": [4.108, 4.108, 17.88], "face": "(0001)", "cells_in_the_ending": 1, "outer_planes_before_relaxing": "In, P at 1.1 Å", "hse06_gap_eV": 1.0, "spin_orbit_coupling_included": true, "bare_ionisation_energy_eV": 4.67, "bare_electron_affinity_eV": 3.67}, "film": {"formula": "Ru7B3", "space_group": "P6_3mc", "lattice_lengths_A": [7.454, 7.454, 4.7], "face": "(0001)", "cells_in_the_ending": 1, "outer_planes_before_relaxing": "Ru₄, Ru₃ at 0.8 Å, B₃ at 1.2 Å, Ru₄ at 2.4 Å", "bare_work_function_eV": 4.72}, "fit": "1 cell of Ru₇B₃(0001) on 3 of SrIn₂P₂(0001), with [2-1-10] along [1-100], in 43.8 Å² and 95 atoms; the film is strained by −4.5% and −4.5% in the plane and +4.5% along its normal", "values": {"electron_barrier_eV": 0.64, "hole_barrier_eV": 0.36, "work_of_separation_J_per_m2": 3.87, "shortest_distance_across_A": 2.34, "interface_dipole_eV": 0.41}, "standard_errors": {}, "definitions": {"electron_barrier_eV": "The substrate's conduction edge less the Fermi level.", "hole_barrier_eV": "The Fermi level less the substrate's valence edge.", "work_of_separation_J_per_m2": "The energy to part the interface into two relaxed slabs, with the film still strained.", "shortest_distance_across_A": "The shortest distance between an atom of the substrate and one of the film.", "interface_dipole_eV": "How far joining raises the film's levels against the substrate's, from where a common vacuum level puts them."}, "search": ["the learned potential PET-MAD, with D3's dispersion, relaxed 32 placings of 2 pairs of endings, and has a work of separation of 3.65 J/m² for this one", "SrIn₂P₂ ends, before relaxing and in one cell of its face, in In, P at 1.1 Å", "Ru₇B₃ ends, before relaxing and in one cell of its face, in Ru₄, Ru₃ at 0.8 Å, B₃ at 1.2 Å, Ru₄ at 2.4 Å"], "other_endings": ["in the same DFT with Ru₇B₃ ending in Ru₃, B₃ at 0.4 Å, Ru₄ at 1.5 Å, Ru₃ at 2.3 Å, which ranks 0.45 J/m² behind: electron barrier 0.70 eV, hole barrier 0.30 eV, dipole +0.65 eV and work of separation 3.56 J/m²"], "bonding": "shortest distance across 2.34 Å (Ru–P, the film's atom first); contacts within 1.17 times their covalent radii and 0.7 Å of both atoms' shortest: Ru–P 6.8 per nm² at 2.34 Å, Ru–In 27.4 per nm² at 2.75–2.90 Å", "structure": {"cell_A": [[0.0, 7.115, 0.0], [-6.161, -3.557, 0.0], [0.0, 0.0, 50.4]], "symbols": "In P Sr P In In P Sr P In In P Sr P In In P Sr P In In P Sr P In In P Sr P In In P Sr P In In P Sr P In In P Sr P In B B B Ru Ru Ru Ru Ru Ru Ru B B B Ru Ru Ru Ru Ru Ru Ru B B B Ru Ru Ru Ru Ru Ru Ru B B B Ru Ru Ru Ru Ru Ru Ru B B B Ru Ru Ru Ru Ru Ru Ru", "substrate_atoms": 45, "positions_from_the_learned_potential_A": [[-2.05, 1.19, 6.69], [-4.11, 2.37, 7.91], [-4.11, 0.0, 9.83], [-2.05, 1.19, 11.82], [-4.11, 2.37, 12.95], [-4.11, 2.37, 15.73], [-2.05, 1.19, 16.86], [-4.11, 0.0, 18.81], [-4.11, 2.37, 20.76], [-2.05, 1.19, 21.89], [-2.05, 1.19, 24.67], [-4.11, 2.37, 25.8], [-4.09, -0.01, 27.74], [-2.06, 1.18, 29.59], [-4.19, 1.23, 31.08], [-4.11, -2.37, 6.69], [0.0, 2.37, 7.91], [-6.16, -3.56, 9.83], [-4.11, -2.37, 11.82], [0.0, 2.37, 12.95], [0.0, 2.37, 15.73], [-4.11, -2.37, 16.86], [0.0, 0.0, 18.81], [0.0, 2.37, 20.76], [-4.11, -2.37, 21.89], [-4.11, -2.37, 24.67], [0.0, 2.37, 25.8], [-0.0, 0.02, 27.74], [-4.11, -2.37, 30.87], [-0.96, 3.0, 31.08], [-0.0, 4.74, 6.69], [-2.05, -1.18, 7.91], [-2.05, 3.56, 9.83], [0.0, 4.74, 11.82], [-2.05, 5.93, 12.95], [-2.05, 5.93, 15.73], [0.0, 4.74, 16.86], [-2.05, 3.56, 18.81], [-2.05, 5.93, 20.76], [0.0, 4.74, 21.89], [0.0, 4.74, 24.67], [-2.05, 5.93, 25.8], [-2.07, 3.54, 27.73], [-0.0, 4.74, 29.35], [-1.03, 6.44, 31.08], [-3.22, 3.19, 43.7], [-5.89, -2.38, 43.7], [-3.22, -0.84, 43.71], [-1.29, 2.5, 43.32], [-1.29, -0.14, 43.31], [-3.58, 1.17, 43.31], [-0.0, 4.73, 42.61], [-4.89, -1.04, 42.56], [-2.56, 4.73, 42.55], [-4.89, 3.39, 42.55], [-0.87, 3.24, 41.42], [-0.87, 6.22, 41.42], [-4.45, 1.18, 41.42], [-2.82, 2.5, 41.02], [-0.55, 1.18, 41.02], [-2.82, -0.14, 41.01], [-4.12, 4.73, 40.3], [-5.4, 2.51, 40.04], [-5.4, -0.16, 40.03], [-1.55, 4.73, 40.03], [-3.25, 3.24, 39.03], [-5.85, -2.38, 39.03], [-3.25, -0.88, 39.03], [-1.3, 2.49, 38.51], [-1.31, -0.13, 38.51], [-3.57, 1.18, 38.51], [-0.01, 4.73, 37.78], [-4.87, -1.07, 37.61], [-2.6, 4.73, 37.62], [-4.87, 3.42, 37.62], [-0.88, 3.22, 36.57], [-0.88, 6.25, 36.57], [-4.42, 1.19, 36.57], [-2.82, 2.5, 36.04], [-0.54, 1.18, 36.04], [-2.82, -0.13, 36.05], [-4.11, -2.37, 35.27], [-5.4, 2.52, 35.16], [-5.4, -0.15, 35.17], [-1.54, 4.74, 35.17], [-3.26, 3.24, 34.0], [-5.84, -2.37, 34.0], [-3.25, -0.88, 34.0], [-1.3, 2.51, 33.76], [-1.29, -0.15, 33.76], [-3.59, 1.18, 33.76], [-0.01, 4.74, 33.14], [-4.89, -1.02, 32.63], [-2.56, 4.73, 32.63], [-4.9, 3.39, 32.62]], "relaxed_positions_A": [[-2.05, 1.19, 6.69], [-4.11, 2.37, 7.91], [-4.11, 0.0, 9.83], [-2.05, 1.19, 11.82], [-4.11, 2.37, 12.95], [-4.11, 2.37, 15.73], [-2.05, 1.19, 16.86], [-4.11, 0.0, 18.81], [-4.11, 2.37, 20.76], [-2.05, 1.19, 21.89], [-2.05, 1.19, 24.67], [-4.11, 2.37, 25.8], [-4.09, -0.01, 27.72], [-2.06, 1.18, 29.6], [-4.18, 1.21, 31.09], [-4.11, -2.37, 6.69], [0.0, 2.37, 7.91], [-6.16, -3.56, 9.83], [-4.11, -2.37, 11.82], [0.0, 2.37, 12.95], [0.0, 2.37, 15.73], [-4.11, -2.37, 16.86], [0.0, 0.0, 18.81], [0.0, 2.37, 20.76], [-4.11, -2.37, 21.89], [-4.11, -2.37, 24.67], [0.0, 2.37, 25.8], [-0.0, 0.02, 27.72], [-4.11, -2.37, 30.91], [-0.97, 3.0, 31.09], [-0.0, 4.74, 6.69], [-2.05, -1.18, 7.91], [-2.05, 3.56, 9.83], [0.0, 4.74, 11.82], [-2.05, 5.93, 12.95], [-2.05, 5.93, 15.73], [0.0, 4.74, 16.86], [-2.05, 3.56, 18.81], [-2.05, 5.93, 20.76], [0.0, 4.74, 21.89], [0.0, 4.74, 24.67], [-2.05, 5.93, 25.8], [-2.08, 3.54, 27.72], [-0.0, 4.74, 29.32], [-1.03, 6.45, 31.09], [-3.22, 3.19, 43.79], [-5.89, -2.38, 43.79], [-3.22, -0.83, 43.79], [-1.29, 2.5, 43.41], [-1.29, -0.14, 43.4], [-3.58, 1.18, 43.4], [-0.0, 4.74, 42.7], [-4.89, -1.03, 42.64], [-2.56, 4.74, 42.64], [-4.89, 3.39, 42.64], [-0.87, 3.24, 41.51], [-0.87, 6.23, 41.5], [-4.45, 1.18, 41.5], [-2.82, 2.5, 41.1], [-0.54, 1.18, 41.1], [-2.82, -0.14, 41.1], [-4.12, 4.74, 40.39], [-5.4, 2.52, 40.12], [-5.4, -0.16, 40.12], [-1.55, 4.73, 40.12], [-3.25, 3.24, 39.12], [-5.85, -2.38, 39.12], [-3.25, -0.88, 39.12], [-1.3, 2.49, 38.6], [-1.31, -0.13, 38.6], [-3.57, 1.18, 38.6], [-0.01, 4.74, 37.84], [-4.88, -1.05, 37.69], [-2.59, 4.74, 37.69], [-4.88, 3.42, 37.7], [-0.88, 3.22, 36.67], [-0.88, 6.26, 36.67], [-4.42, 1.19, 36.67], [-2.82, 2.5, 36.12], [-0.54, 1.18, 36.13], [-2.82, -0.14, 36.13], [-4.11, -2.37, 35.32], [-5.41, 2.5, 35.21], [-5.41, -0.13, 35.21], [-1.52, 4.74, 35.21], [-3.26, 3.26, 34.04], [-5.82, -2.37, 34.04], [-3.25, -0.9, 34.04], [-1.3, 2.5, 33.78], [-1.3, -0.14, 33.78], [-3.58, 1.18, 33.78], [-0.0, 4.74, 33.2], [-4.89, -1.02, 32.66], [-2.55, 4.74, 32.66], [-4.9, 3.39, 32.66]], "largest_force_eV_per_A": 0.024}, "notes_on_the_results": {"known_limit": "The crystals have begun to react or mix, which the values include, where atoms have lost at least half of their shortest bonds to their own crystal and are bonded to the other: 1 P of SrIn₂P₂ (from In to Ru). Against measurements of liquid metals on crystals with a gap, this method's works of separation did worse than predicting no change. They are those of ideal, clean faces, and can be many times the measured ones, above all on diamond, SiC and nitrides. Where a line on other endings gives only their values, their warnings weren't printed. Such an ending may have a field, charge in its bands, next to no gap or rearranged atoms, as about half of those in a test of junctions did.", "warnings": ["The slab of SrIn₂P₂ carries a field, by which its levels are put 0.24 eV lower at the interface than in its middle. The values are less sure for that.", "Alone, the slab of SrIn₂P₂ has states deep in its gap, as a face that isn't fully reconstructed does. Its bare levels, the dipole and the work may therefore be far from a real surface's.", "The interface has rearranged, moving an atom of P in SrIn₂P₂ by 1.2 Å. The work includes that, and another search could end elsewhere."]}, "run_times": ["structure search with the learned potential PET-MAD and D3 (95 atoms): 240 s on 16 vCPUs (AMD EPYC).", "r²SCAN+rVV10 potentials and edges of a bulk crystal in our DFT code (10 atoms): 7 s on 16 vCPUs (Intel Xeon).", "HSE06 band edges of a bulk crystal in our DFT code (10 atoms): 7 s on 16 vCPUs (AMD EPYC).", "r²SCAN+rVV10 relaxation of a slab in our DFT code, 5 runs (45 to 95 atoms): 113 to 621 s each on 16 vCPUs (AMD EPYC, Intel Xeon).", "r²SCAN+rVV10 single point of a slab in our DFT code, 5 runs (45 to 95 atoms): 41 to 461 s each on 16 vCPUs (AMD EPYC, Intel Xeon)."]}